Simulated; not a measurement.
{"material": "P6₃/mmc La(0001) on P4₂/nmc HgI₂(001)", "family": "metals on semiconductors and insulators", "design": {"substrate": "HgI2", "film": "La", "fit": 1}, "method": "One abrupt interface between two stoichiometric slabs in vacuum, at 0 K, with the film strained to the substrate. Indices are on the axes of each space group's standard setting. Each crystal was relaxed beforehand in r²SCAN+rVV10 in VASP. The learned potential PET-MAD ranked its faces and endings, and with D3 chose the arrangement, and but for magnetic metals and some other magnets set the film's thinning and inner displacements and each slab's far face, which DFT holds as they are. r²SCAN+rVV10 in our DFT code (PAW, 480 eV, dipole correction) relaxed up to 6 Å on each side of the interface, and the same atoms of each slab alone, for up to three pairs of endings. The values are those of the pair with the highest work of separation less the cost of its two cuts, which is the potential's less what the bare slabs gain in DFT. Band edges are those of the unstrained bulk crystals in HSE06, plus any spin–orbit shift from r²SCAN in VASP, lined up by the atoms' potentials in each slab's middle, and followed to the interface along any field there.", "check_against_measurements": {"summary": "The barriers were compared with published measurements on 249 pairs, whatever face was measured and with a pair's two barriers related by its measured gap, and were 0.45 eV off for electrons and 0.53 for holes (root mean square), with the largest misses on wide gaps. Their differences between two substrates under one metal beat predicting none, though for electrons only narrowly without the gaps of over 5 eV, but those between two metals on one substrate didn't: they were 0.44 eV off against 0.38, though 70% of those measured at 0.2 eV or more had the right sign. The works were compared with those of 62 pairs, mostly from liquid drops on ceramics or glass and then raised by 28% (the median by which the solid metals' calculated surface energies exceed their liquids' measured surface tensions), and were 0.76 J/m² too high on average, most of all on nitrides, SiC and diamond, and their differences were worse than predicting none (1.04 against 0.54 J/m²). The dipole is unchecked. Where two metals' barriers were calculated to differ by 0.65 eV or more, the measured difference was typically a third of that, so a ranking of metals is the calculation's, and may not hold in real contacts. The 25 electron barriers that were calculated at 0.6 eV or less, with 1.5 eV or more for holes, were 0.5 eV too low on average. About a fifth of the library was added after this comparison: most of its magnets, ordered alloys and semimetals, every crystal of over 24 atoms, and those with Pr, Nd or a noble gas. Eleven electron barriers with those metals, seven of them Cr's, were then 0.77 eV off, or 0.43 without Cr on BN, which was 2.2 eV too low. Three more were stopped unfinished.", "properties": {"electron barrier": {"bar": "missed, with an error in a change of substrate of 0.63 eV, against a bar of 0.40 and 1.31 for predicting no change", "least_change_taken_as_resolved": "0.65 eV"}, "hole barrier": {"bar": "missed, with an error in a change of substrate of 0.80 eV, against a bar of 0.40 and 1.71 for predicting no change", "least_change_taken_as_resolved": "0.8 eV"}}, "failed": {"a barrier's change between two metals on one substrate": "an error of 0.44 eV, against a bar of 0.40 and 0.38 for predicting no change", "work of separation": "an error in a change of 1.04 J/m², against a bar of 0.45 and 0.54 for predicting no change"}}, "known_limit": "Against measurements of liquid metals on crystals with a gap, this method's works of separation did worse than predicting no change. They are those of ideal, clean faces, and can be many times the measured ones, above all on diamond, SiC and nitrides.", "warnings": ["Nothing tests how far the two crystals would react in time, or whether this interface could be grown. Other faces, endings or oxygen contents can give very different values."], "caution": "Some of these results are doubtful; see the notes after them.", "substrate": {"formula": "HgI2", "space_group": "P4_2/nmc", "lattice_lengths_A": [4.403, 4.403, 12.571], "face": "(001)", "cells_in_the_ending": 1, "outer_planes_before_relaxing": "I, Hg at 1.8 Å", "on_the_relaxed_bare_face": "each element's outermost atom lies at a depth of 0.0 Å for I and 1.8 Å for Hg", "hse06_gap_eV": 1.77, "r2scan_rvv10_gap_without_spin_orbit_coupling_eV": 1.47, "spin_orbit_coupling_included": true, "bare_ionisation_energy_eV": 6.24, "bare_electron_affinity_eV": 4.47}, "film": {"formula": "La", "space_group": "P6_3/mmc", "lattice_lengths_A": [3.75, 3.75, 11.956], "face": "(0001)", "cells_in_the_ending": 1, "outer_planes_before_relaxing": "La, La at 3.0 Å", "note": "The lattice lengths are the unstrained crystal's, and the bare levels the strained film's.", "bare_work_function_eV": 3.39}, "fit": "5 cells of La(0001) on 3 of HgI₂(001), with [1-100] along [110], in 58.1 Å² and 56 atoms; the film is strained by −0.4% and −4.2% in the plane and +3.1% along its normal", "values": {"electron_barrier_eV": 0.06, "hole_barrier_eV": 1.71, "work_of_separation_J_per_m2": 2.11, "shortest_distance_across_A": 3.14, "interface_dipole_eV": -1.15}, "standard_errors": {"electron_barrier_eV": 0.2, "hole_barrier_eV": 0.2, "interface_dipole_eV": 0.2}, "definitions": {"electron_barrier_eV": "The substrate's conduction edge less the Fermi level.", "hole_barrier_eV": "The Fermi level less the substrate's valence edge.", "work_of_separation_J_per_m2": "The energy to part the interface into two relaxed slabs, with the film still strained.", "shortest_distance_across_A": "The shortest distance between an atom of the substrate and one of the film.", "interface_dipole_eV": "How far joining raises the film's levels against the substrate's, from where a common vacuum level puts them.", "standard_errors": "Rough allowances for tied endings, a field in a slab, charge in r²SCAN's bands or a semimetal's gap on the k-mesh. They aren't statistical, and leave out the method's own error."}, "search": ["the learned potential PET-MAD, with D3's dispersion, relaxed 32 placings, and has a work of separation of 2.25 J/m² for this one", "HgI₂ ends, before relaxing and in one cell of its face, in I, Hg at 1.8 Å", "La ends, before relaxing and in one cell of its face, in La, La at 3.0 Å"], "other_endings": [], "bonding": "shortest distance across 3.14 Å (La–I, the film's atom first); contacts within 1.17 times their covalent radii and 0.7 Å of both atoms' shortest: La–I 24.1 per nm² at 3.14–3.48 Å, La–Hg 1.7 per nm² at 3.35 Å", "structure": {"cell_A": [[4.403, 4.403, 0.0], [-8.805, 4.403, 0.0], [0.0, 0.0, 48.0]], "symbols": "I Hg I I Hg I I Hg I I Hg I I Hg I I Hg I I Hg I I Hg I I Hg I I Hg I I Hg I I Hg I La La La La La La La La La La La La La La La La La La La La", "substrate_atoms": 36, "positions_from_the_learned_potential_A": [[-2.19, 4.4, 6.91], [-4.39, 4.4, 8.68], [-4.39, 6.6, 10.44], [-2.2, 4.4, 13.09], [-2.2, 6.6, 14.86], [-4.4, 6.6, 16.63], [-2.2, 4.4, 19.38], [-4.4, 4.4, 21.15], [-4.4, 6.6, 22.92], [-0.75, 3.98, 26.55], [-3.94, 2.87, 28.01], [-2.41, 5.81, 29.92], [-6.59, 4.4, 6.91], [-8.79, 4.4, 8.68], [0.01, 2.2, 10.44], [-6.6, 4.4, 13.09], [2.2, 2.2, 14.86], [-0.0, 2.2, 16.63], [-6.6, 4.4, 19.38], [0.0, 0.0, 21.15], [-0.0, 2.2, 22.92], [-6.41, 4.26, 25.56], [-3.43, 5.7, 26.36], [-6.62, 5.4, 29.73], [2.22, 4.4, 6.91], [0.01, 4.4, 8.68], [-4.39, 2.2, 10.44], [2.2, 4.4, 13.09], [-2.2, 2.2, 14.86], [-4.4, 2.2, 16.63], [2.2, 4.4, 19.38], [-0.0, 4.4, 21.15], [-4.4, 2.2, 22.92], [3.26, 4.1, 27.79], [1.01, 2.01, 26.24], [-1.33, 2.29, 30.69], [-2.91, 5.76, 41.09], [-4.32, 4.31, 38.26], [-5.17, 6.04, 34.66], [-4.53, 3.49, 31.21], [3.26, 4.0, 41.09], [1.84, 2.55, 38.26], [0.62, 3.96, 35.73], [1.23, 1.84, 32.77], [-6.43, 4.88, 41.09], [-3.44, 7.83, 38.26], [-0.08, 0.38, 35.36], [-4.7, 7.86, 30.7], [-3.79, 2.24, 41.09], [-0.8, 5.19, 38.26], [-1.77, 7.09, 34.87], [-1.53, 4.75, 32.9], [-0.27, 3.12, 41.09], [-1.68, 1.67, 38.26], [-3.03, 3.32, 35.26], [1.88, 5.3, 33.32]], "relaxed_positions_A": [[-2.19, 4.4, 6.91], [-4.39, 4.4, 8.68], [-4.39, 6.6, 10.44], [-2.2, 4.4, 13.09], [-2.2, 6.6, 14.86], [-4.4, 6.6, 16.63], [-2.2, 4.4, 19.38], [-4.4, 4.4, 21.15], [-4.4, 6.6, 22.92], [-0.75, 3.94, 26.62], [-4.13, 3.08, 28.13], [-2.39, 5.8, 30.13], [-6.59, 4.4, 6.91], [-8.79, 4.4, 8.68], [0.01, 2.2, 10.44], [-6.6, 4.4, 13.09], [2.2, 2.2, 14.86], [0.0, 2.2, 16.63], [-6.6, 4.4, 19.38], [0.0, 0.0, 21.15], [0.0, 2.2, 22.92], [-6.4, 4.29, 25.49], [-3.41, 5.74, 26.58], [-6.69, 5.4, 29.75], [2.22, 4.4, 6.91], [0.01, 4.4, 8.68], [-4.39, 2.2, 10.44], [2.2, 4.4, 13.09], [-2.2, 2.2, 14.86], [-4.4, 2.2, 16.63], [2.2, 4.4, 19.38], [0.0, 4.4, 21.15], [-4.4, 2.2, 22.92], [3.31, 4.04, 27.75], [1.09, 2.05, 26.31], [-1.48, 2.23, 30.64], [-3.54, 5.59, 41.38], [-4.95, 4.14, 38.55], [-5.32, 6.28, 34.83], [-4.6, 3.56, 31.41], [2.63, 3.83, 41.38], [1.21, 2.38, 38.55], [0.76, 4.29, 35.86], [1.07, 1.74, 32.77], [-7.06, 4.71, 41.38], [-4.07, 7.67, 38.55], [-0.22, 0.87, 35.81], [-4.76, 7.83, 30.74], [-4.42, 2.07, 41.38], [-1.43, 5.02, 38.55], [-2.03, 7.3, 35.34], [-1.42, 4.65, 33.05], [-0.89, 2.95, 41.38], [-2.31, 1.5, 38.55], [-3.03, 3.51, 35.56], [1.78, 5.23, 33.25]], "largest_force_eV_per_A": 0.064}, "notes_on_the_results": {"warnings": ["The Fermi level has reached r²SCAN's own conduction band, whose carriers hold it back, so the barriers are less sure. The edges are read just behind the relaxed atoms.", "The joined cell has rearranged, moving an atom of Hg in HgI₂ by 3.5 Å and an atom of La in La by 1.7 Å, and another search could end elsewhere.", "The crystals have begun to react or mix, and the values include that. These atoms have lost at least half of their shortest bonds to their own crystal, and are bonded to the other: 1 Hg of HgI₂ (from I to La) and 3 I of HgI₂ (from Hg to La).", "In the joined cell, through much of the slab of La, some distances between neighbours have changed by about 0.6 Å beyond any strain, so it may no longer have the structure that is named."]}, "run_times": ["structure search with the learned potential PET-MAD and D3 (56 atoms): 98 s on 16 vCPUs (AMD EPYC).", "r²SCAN+rVV10 potentials and edges of a bulk crystal in our DFT code (6 atoms): 5 s on 16 vCPUs (AMD EPYC).", "HSE06 band edges of a bulk crystal in our DFT code (6 atoms): 13 s on 16 vCPUs (AMD EPYC).", "r²SCAN+rVV10 relaxation of a slab in our DFT code, 2 runs (36 to 56 atoms): 50 to 952 s each on 16 vCPUs (Intel Xeon).", "r²SCAN+rVV10 single point of a slab in our DFT code, 2 runs (36 to 56 atoms): 87 to 276 s each on 16 vCPUs (Intel Xeon).", "r²SCAN+rVV10 relaxation of a slab in our DFT code, 2 runs (20 atoms): 129 to 335 s each on 16 vCPUs (Intel Xeon).", "r²SCAN+rVV10 single point of a slab in our DFT code (20 atoms): 66 s on 16 vCPUs (Intel Xeon)."]}